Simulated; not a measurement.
{"formula": "TlCaP3O9", "space_group": "P-6c2", "property": "Bader charges", "method": {"name": "r²SCAN, with Bader's analysis of the density", "program": "our DFT code", "known_error": "In our tests on over 100 crystals, our DFT code's and VASP's mean charges of an element differed by 0.01 e in the median, and by about 0.3 e at most, in perchlorates, where our DFT code's match a calculation with all the electrons."}, "notes": ["Sites are numbered by element in the order of the structure's list, and are given only where an element's atoms differ by 0.05 e or more.", "A Bader charge is not an oxidation state: in a salt it's usually smaller, and in an alloy it also counts how the atoms share the space.", "Our own script averages the atoms' charges, and gives any maximum of the density on a bond between two like atoms of a non-metal or metalloid to those atoms.", "The values leave out spin–orbit coupling.", "The remaining notes are on the crystal's structure and ground state.", "The gap in r²SCAN is typically 20 to 30% too narrow, by our tests.", "With spin–orbit coupling a gap in r²SCAN is usually too narrow, so it needn't be nearer the real one than the gap without."], "values": {"mean_charges_e": {"Tl": 0.87, "Ca": 1.69, "P": 3.88, "O": -1.58}, "charges_of_unlike_sites_e": {"O1": -1.62, "O2": -1.56}, "mean_basin_volumes_Å3": {"Tl": 31.9, "Ca": 11.9, "P": 2.9, "O": 17.5}}, "structure": {"cell": {"a": 6.905, "c": 10.494}, "sites": [["Tl", "2a", 0, 0, 0], ["Ca", "2c", "1/3", "2/3", 0], ["P", "6k", 0.4437, 0.0642, 0.25], ["O", "6k", 0.4402, 0.2945, 0.25], ["O", "12l", 0.0542, 0.3971, 0.1283]], "relaxed_in": "r²SCAN", "starting_structure": "a guess, made by putting other elements into another crystal's structure, and relaxing or resizing it with learned potentials"}, "ground_state": {"method": "r²SCAN", "program": "our DFT code", "energy_above_hull_meV_per_atom": 0, "magnetic_order": "none"}, "notes_on_the_results": {"notes": ["The basins leave out 3% of the cell, where the density is under 0.001 electrons per bohr³."]}, "run_times": {"this_property": ["Our DFT code, r²SCAN single point with Bader charges (28 atoms, 144 k-points): 39 s on 4 vCPUs (AMD EPYC)."]}}